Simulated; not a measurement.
{"material": "amorphous Si₅₅Ta₄₅ oxide", "family": "silicate, aluminate and oxynitride glasses", "design": {"Al": 0, "Mg": 0, "Sr": 0, "La": 0, "Y": 0, "Sc": 0, "Ta": 45, "Ti": 0, "nitrogen": 0}, "nominal_atomic_percent": {"Si": 17.05, "Ta": 13.95, "O": 68.99}, "method": "One small cell of this glass, which a learned potential quenched from the melt. r²SCAN in the DFT code relaxed the atoms without spin, in a cell whose volume the potential had set, and HSE06 was run on the result. A gap lies between a cell's highest filled and lowest empty levels at Γ, so tail and defect states count. The formation energy is from the elements' crystals and O₂ and N₂ molecules, with no correction. The quench is many orders of magnitude faster than any real melt's, and the glass has no hydrogen or pores, so a deposited film may be denser or lighter. This composition may crystallise or unmix when it is really melted.", "check_against_measurements": "None of these values has been checked against measurements.", "atoms_in_the_cell": {"O": 53, "Si": 14, "Ta": 10}, "shows_crystalline_order": false, "formation_energy_ev_per_atom": -2.931, "r2scan_gap_ev": 4.253, "hse06_gap_ev": 5.397, "relaxation": {"converged": true, "steps": 8, "energy_change_ev": -0.266, "largest_force_left_ev_per_angstrom": 0.02}, "structure_from_the_learned_potential": {"cubic_cell_side_angstrom": 10.696, "positions_angstrom": {"O": [[4.692, 8.56, 0.945], [5.155, 8.693, 4.464], [1.235, 2.516, 4.461], [4.037, 7.195, 9.055], [4.292, 5.145, 7.565], [2.14, 1.811, 1.71], [1.95, 5.487, 3.533], [3.606, 3.362, 10.304], [3.823, 6.244, 5.13], [7.846, 1.293, 6.153], [1.297, 10.468, 3.209], [4.799, 0.448, 3.374], [4.366, 6.542, 2.646], [5.086, 5.953, 0.305], [0.656, 8.801, 5.172], [2.251, 4.395, 6.25], [7.799, 4.103, 7.364], [10.22, 2.353, 6.439], [4.96, 2.798, 2.25], [7.756, 7.231, 4.179], [2.274, 5.333, 9.712], [7.433, 1.128, 9.245], [8.471, 9.343, 9.116], [3.304, 9.649, 9.546], [9.635, 1.093, 4.147], [10.337, 5.509, 9.938], [9.918, 10.502, 6.496], [10.302, 4.884, 4.535], [5.935, 9.657, 9.554], [8.59, 3.561, 9.656], [5.717, 2.202, 7.357], [8.206, 6.676, 8.618], [5.911, 2.388, 4.71], [9.265, 6.109, 2.331], [9.998, 0.785, 1.696], [1.099, 6.113, 1.26], [10.5, 4.814, 7.299], [7.199, 1.413, 2.606], [4.525, 0.502, 0.445], [3.015, 10.089, 5.086], [7.352, 8.475, 6.905], [5.823, 4.018, 9.483], [8.953, 8.735, 2.324], [7.624, 10.352, 0.723], [1.162, 7.677, 9.844], [2.482, 8.062, 3.504], [6.826, 7.195, 1.776], [7.69, 10.011, 4.176], [0.063, 3.395, 2.201], [2.309, 6.956, 7.086], [5.536, 0.039, 5.867], [9.919, 8.071, 7.282], [1.453, 9.475, 7.593]], "Si": [[3.144, 6.58, 3.685], [1.045, 6.127, 10.362], [8.226, 7.311, 2.579], [4.616, 9.695, 10.479], [5.244, 7.091, 1.417], [1.832, 9.341, 4.211], [7.389, 10.327, 9.827], [9.406, 1.134, 5.766], [3.187, 5.701, 6.517], [4.547, 10.205, 4.667], [0.176, 9.221, 6.654], [6.268, 1.52, 6.03], [8.493, 8.153, 8.043], [5.777, 1.776, 3.222]], "Ta": [[9.131, 4.999, 8.547], [4.212, 5.203, 9.491], [0.527, 3.834, 5.761], [0.209, 5.16, 2.682], [8.483, 10.648, 2.377], [2.482, 8.169, 8.619], [3.774, 2.141, 0.931], [0.606, 1.56, 2.926], [7.011, 2.923, 8.642], [6.938, 8.637, 5.088]]}}, "structure_relaxed_by_dft": {"cubic_cell_side_angstrom": 10.696, "positions_angstrom": {"O": [[4.751, 8.552, 0.868], [5.138, 8.724, 4.487], [1.151, 2.49, 4.444], [4.019, 7.126, 9.099], [4.276, 5.099, 7.571], [2.135, 1.804, 1.71], [2.032, 5.461, 3.477], [3.622, 3.326, 10.363], [3.852, 6.228, 5.132], [7.791, 1.261, 6.102], [1.284, 10.472, 3.241], [4.719, 0.467, 3.418], [4.443, 6.61, 2.672], [5.056, 5.907, 0.344], [0.608, 8.761, 5.153], [2.235, 4.396, 6.2], [7.791, 4.117, 7.384], [10.114, 2.35, 6.371], [4.963, 2.78, 2.255], [7.736, 7.215, 4.157], [2.267, 5.255, 9.695], [7.536, 1.171, 9.273], [8.534, 9.354, 9.106], [3.42, 9.66, 9.422], [9.612, 1.015, 4.092], [10.329, 5.677, 9.878], [9.861, 10.471, 6.468], [10.37, 4.912, 4.556], [6.031, 9.692, 9.534], [8.578, 3.679, 9.706], [5.746, 2.219, 7.41], [8.1, 6.7, 8.605], [5.847, 2.414, 4.746], [9.315, 6.136, 2.341], [9.966, 0.842, 1.667], [1.145, 6.084, 1.237], [10.488, 4.765, 7.331], [7.153, 1.349, 2.68], [4.551, 0.486, 0.416], [2.965, 10.034, 5.133], [7.301, 8.52, 6.906], [5.816, 4.024, 9.493], [8.969, 8.774, 2.391], [7.688, 10.355, 0.732], [1.291, 7.679, 9.861], [2.469, 8.034, 3.511], [6.884, 7.227, 1.716], [7.67, 9.971, 4.219], [0.08, 3.446, 2.199], [2.357, 6.939, 7.099], [5.439, 0.082, 5.914], [9.866, 8.022, 7.247], [1.387, 9.436, 7.587]], "Si": [[3.194, 6.579, 3.683], [1.079, 6.126, 10.344], [8.258, 7.324, 2.57], [4.687, 9.696, 10.414], [5.29, 7.099, 1.39], [1.804, 9.31, 4.225], [7.479, 10.364, 9.824], [9.347, 1.098, 5.717], [3.195, 5.672, 6.51], [4.493, 10.214, 4.716], [0.122, 9.19, 6.637], [6.209, 1.534, 6.063], [8.447, 8.162, 8.025], [5.732, 1.768, 3.274]], "Ta": [[9.103, 5.055, 8.556], [4.188, 5.198, 9.497], [0.49, 3.832, 5.797], [0.269, 5.19, 2.683], [8.497, 10.674, 2.407], [2.52, 8.194, 8.582], [3.787, 2.098, 0.955], [0.617, 1.563, 2.906], [7.039, 2.965, 8.672], [6.922, 8.595, 5.078]]}}, "run_times": ["a learned potential's quench at 7 K/ps in LAMMPS, 4 melts to a run, 4 runs (400 to 403 atoms): 2,784 to 4,342 s each on 4 vCPUs (AMD EPYC).", "a learned potential's quench of 6 small cells in LAMMPS (84 atoms): 162 s on 4 vCPUs (AMD EPYC).", "r²SCAN relaxation, 6 runs (77 to 84 atoms): 29 to 76 s each on 16 vCPUs (AMD EPYC, Intel Xeon).", "r²SCAN single point, 6 runs (77 to 84 atoms): 5 to 13 s each on 16 vCPUs (AMD EPYC).", "HSE06 single point, 6 runs (77 to 84 atoms): 12 to 18 s each on 16 vCPUs (AMD EPYC)."]}